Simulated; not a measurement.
{"property": "nucleation of a metal on a surface: a small cluster, flat against heaped", "metal": "Bi", "atoms": 2, "substrate": "Rh(111)", "series": ["Bi clusters on Rh(111), by the number of atoms", "Clusters of 2 atoms on Rh(111), by the metal", "Clusters of 2 Bi atoms, by the substrate"], "slab": "The slab was cut from the bulk crystal, and its lowest 32 atoms are held. Its cell has 64 atoms.", "method": "Plane-wave PAW DFT, with a dipole correction, a 3×3 k-mesh and 0.15 eV of Gaussian smearing, from which the energies are extrapolated to none. PBEsol (cutoff 420 eV) chose the structures. r²SCAN+rVV10 (450 eV) and RPBE (420 eV) relaxed those again wherever they give a value, with no wider search. Each of these has its own lattice constant. In the DFT code each final energy had a search for lower electronic states with collinear spins, which doesn't try every magnetic order. There is no spin–orbit, zero-point or thermal term, and no vibrations were calculated. The free atom is in each method's lowest state, which needn't be the real atom's.", "search": "The learned potentials PET-MAD-S v1.6.0 and PET-OMat-S v1.0.0 (with D3) relaxed 200 random, grown and altered starts, and any that split or came within 4.3 Å of its periodic image was dropped. PBEsol at 420 eV on a 2×2 k-mesh shifted off Γ began to relax 10 of their low structures, and went on with 5, of which 4 had the full settings. A potential also chose some of the relaxations' steps, but every structure here ends on DFT's own forces (at most 0.06 eV/Å, or 0.08 in the other relaxed methods).", "definitions": "A cluster is heaped if an atom sits on top of others, or stands over 1.2 Å above one and clearly further from the slab, so an upright one counts. Any other is called flat, and can be tilted, puckered or even three-dimensional. Either may be a saddle. One under which a bond of the slab has parted counts apart, as reacted. Reactions, alloying and defects weren't searched for. But for their difference, the energies are of the lower of flat and heaped, and a positive binding is a gain.", "known_errors": "This method missed our own marks against measurements. In r²SCAN+rVV10, dimers' binding on metals had a median error of 47% (0.09 eV; always guessing the measured median gives 34%), too strong in 6 of 14, with the right sign in 10 of 11 changes over 0.1 eV. Lone atoms' binding, nearly all on metals, had a median error of 26% (0.53 eV; always guessing the measured median gives 15%), too strong in 21 of 26, with the right sign in 48 of 62 changes over 0.1 eV. Whether the flat cluster of six is the lower gave the observed wetting in 50 of 59 pairs, and wrongly said 'wets' in 9 and 'does not wet' in 0, while guessing that metals alone are wetted gets 50. No nitride, silica or passivated face was among these. A search of twice the effort from another seed, on 25 random pairs of this sort, ended over 0.1 eV lower for 8 of 129 structures and as much higher for 1 (by at most 1.2 eV, or 11% of that one's binding against free atoms). It found 6 forms that the first hadn't, and missed 3. With a denser mesh (and a metal one layer thicker) or a wider sheet, the binding per atom of 12 clusters of four against free atoms moved by at most 0.09 eV (2%). Heaped less flat moved by at most 0.11 eV (10% of its mean size), but for one case whose new search missed the lowest heap, by 2.0 eV.", "doubts": ["Some of these results are doubtful; see the notes after them."], "energies_eV": {"binding per atom, against lone adatoms": {"PBEsol": 0.01, "r²SCAN+rVV10": 0.01, "RPBE": 0.0}, "binding of the last atom, against a lone adatom": {"PBEsol": 0.02, "r²SCAN+rVV10": 0.02, "RPBE": 0.0}, "binding per atom, against free atoms": {"PBEsol": 4.66, "r²SCAN+rVV10": 4.35, "RPBE": 3.63}}, "agreement_on_the_sign": {"binding per atom, against lone adatoms": "too close to tell, as a value is within 0.04 eV of zero"}, "forms_not_found": {"heaped": "Of the heaped structures that PBEsol followed, 2 became flat."}, "structures_in_PBEsol": {"surface_cell_ang": [[10.69, 0.0], [5.35, 9.26]], "flat": {"shape": "a line", "raised_atoms": 0, "distances_between_neighbours_ang": [3.46], "each_atom's_nearest_in_the_slab_ang": ["Rh 2.64, Rh 2.64, Rh 2.74", "Rh 2.64, Rh 2.64, Rh 2.72"], "heights_over_the_clean_slab's_highest_atom_but_H_ang": [2.2, 2.21], "largest_move_of_a_slab_atom_but_H_ang": 0.09, "bader_charge_e": 0.86, "atoms'_Hirshfeld_moments_muB": [0.0, 0.0], "moment_of_the_cell_muB": 0.0, "work_function_eV": 4.49, "binding_within_the_cluster_lifted_off_and_frozen_eV": 1.4, "binding_of_that_frozen_cluster_to_the_slab_eV": 7.92, "distance_to_its_periodic_image_ang": 7.9, "atoms_from_its_middle_ang": ["Bi 0.00 1.73 0.00", "Bi 0.00 -1.73 0.00"], "nearest_slab_atoms_ang": ["Rh -1.39 2.32 -2.17", "Rh 1.39 2.32 -2.17", "Rh 1.38 -2.36 -2.16", "Rh -1.38 -2.36 -2.16", "Rh 0.00 -0.03 -2.11"]}}, "lone_adatom": {"binding_against_the_free_atom_eV": {"PBEsol": 4.65, "r²SCAN+rVV10": 4.34, "RPBE": 3.63}, "in_PBEsol": {"each_atom's_nearest_in_the_slab_ang": ["Rh 2.65, Rh 2.65, Rh 2.65"], "heights_over_the_clean_slab's_highest_atom_but_H_ang": [2.17], "largest_move_of_a_slab_atom_but_H_ang": 0.06, "bader_charge_e": 0.48, "atoms'_Hirshfeld_moments_muB": [0.0], "moment_of_the_cell_muB": 0.0, "work_function_eV": 4.81}}, "free_atom's_unpaired_electrons": {"PBEsol": 3.0, "r²SCAN+rVV10": 3.0, "RPBE": 3.0}, "clean_slab_in_PBEsol": {"work_function_eV": 5.29}, "notes_on_the_results": {"doubts": ["The clean slab is magnetic in r²SCAN+rVV10, which may be an artefact, and the energies there include whatever of that magnetism the metal quenches."]}, "run_times": ["search for a cluster's structures on the learned potential PET-MAD-S v1.6.0, 2 runs (65 to 66 atoms): 204 to 297 s each on 8 vCPUs (AMD EPYC, Intel Xeon).", "search for a cluster's structures on the learned potential PET-OMat-S v1.0.0, 2 runs (65 to 66 atoms): 125 to 135 s each on 8 vCPUs (AMD EPYC, Intel Xeon).", "PBEsol points of a first look at a cluster (first steps chosen on PET-MAD-S v1.6.0, corrected to them), in the DFT code, 7 runs (65 to 66 atoms): 17 to 26 s each on one H100.", "PBEsol points of a first look at a cluster (first steps chosen on PET-OMat-S v1.0.0, corrected to them), in the DFT code, 5 runs (66 atoms): 15 to 26 s each on one H100.", "PBEsol points that relax a cluster (first steps chosen on PET-OMat-S v1.0.0, corrected to them), in the DFT code, 2 runs (66 atoms): 19 to 30 s each on one H100.", "PBEsol points that relax a cluster, with the search for lower states (first steps chosen on PET-MAD-S v1.6.0, corrected to them), in the DFT code, 4 runs (65 to 66 atoms): 27 to 34 s each on one H100.", "PBEsol points that relax a cluster, with the search for lower states (first steps chosen on PET-OMat-S v1.0.0, corrected to them), in the DFT code, 2 runs (66 atoms): 94 to 103 s each on one H100.", "PBEsol points that relax a cluster, with the search for lower states, in the DFT code, 2 runs (66 atoms): 27 to 28 s each on one H100.", "r²SCAN+rVV10 points that relax a cluster, with the search for lower states (first steps chosen on PET-MAD-S v1.6.0, corrected to them), in the DFT code, 2 runs (65 to 66 atoms): 33 to 36 s each on one H100.", "RPBE points that relax a cluster, with the search for lower states (first steps chosen on PET-MAD-S v1.6.0, corrected to them), in the DFT code, 2 runs (65 to 66 atoms): 28 to 45 s each on one H100.", "PBEsol single points of a cluster lifted off its slab, with the search for lower states, in the DFT code (2 atoms): 12 s on one H100.", "r²SCAN+rVV10 relaxation of a bulk metal in the DFT code (1 atoms): 9 s on 8 vCPUs (AMD EPYC).", "r²SCAN+rVV10 relaxation of a clean slab (64 atoms): 2,355 s on 16 vCPUs (Intel Xeon).", "PBEsol relaxation of a bulk metal in the DFT code (1 atoms): 8 s on 8 vCPUs (AMD EPYC).", "PBEsol relaxation of a clean slab, 2 runs (64 atoms): 54 to 600 s each on 16 vCPUs (AMD EPYC, Intel Xeon).", "test of whether clusters break a slab's bonds, on the learned potential PET-MAD-S v1.6.0 (68 atoms): 208 s on 4 vCPUs (AMD EPYC).", "test of whether clusters break a slab's bonds, on the learned potential PET-OMat-S v1.0.0 (68 atoms): 100 s on 4 vCPUs (AMD EPYC).", "RPBE relaxation of a bulk metal in the DFT code (1 atoms): 8 s on 8 vCPUs (AMD EPYC).", "RPBE relaxation of a clean slab, 2 runs (64 atoms): 99 to 563 s each on 16 vCPUs (Intel Xeon).", "PBEsol single point of a clean slab, with the search for lower states, in the DFT code (64 atoms): 215 s on 16 vCPUs (AMD EPYC).", "PBEsol states of a free atom in the DFT code (1 atoms): 13 s on 8 vCPUs (AMD EPYC).", "r²SCAN+rVV10 single point of a clean slab, with the search for lower states, in the DFT code (64 atoms): 660 s on 16 vCPUs (Intel Xeon).", "r²SCAN+rVV10 states of a free atom in the DFT code (1 atoms): 44 s on 8 vCPUs (AMD EPYC).", "RPBE single point of a clean slab, with the search for lower states, in the DFT code (64 atoms): 934 s on 16 vCPUs (Intel Xeon).", "RPBE states of a free atom in the DFT code (1 atoms): 14 s on 8 vCPUs (AMD EPYC)."]}